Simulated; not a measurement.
{"material": "Fm-3m PbSe(100) on Cmcm CaSO₄(010)", "family": "junctions of semiconductors and insulators", "design": {"substrate": "CaSO4", "film": "PbSe", "fit": 1}, "method": "One abrupt interface between two stoichiometric slabs in vacuum, at 0 K, with the film strained to the substrate. Indices are on the axes of each space group's standard setting. Each crystal was relaxed beforehand in r²SCAN+rVV10 in VASP. The learned potential PET-MAD ranked its faces and endings, and with D3 chose the arrangement, and but for magnetic metals and some other magnets set the film's thinning and inner displacements and each slab's far face, which DFT holds as they are. r²SCAN+rVV10 in our DFT code (PAW, 480 eV, dipole correction) relaxed up to 6 Å on each side of the interface, and the same atoms of each slab alone, for up to three pairs of endings. The values are those of the pair with the highest work of separation less the cost of its two cuts, which is the potential's less what the bare slabs gain in DFT. Band edges are those of the unstrained bulk crystals in HSE06, plus any spin–orbit shift, lined up by the atoms' potentials in each slab's middle, and followed to the interface along any field there. The spin–orbit shifts of PbSe are HSE06's own, on that build. They're how far the whole zone's edges move, against the mean potential, when the coupling is turned on.", "check_against_measurements": {"summary": "The valence offsets were compared with published measurements on 103 pairs, whatever face was measured, and the conduction offsets on 40, many of them derived from measured gaps. They were 0.91 and 0.93 eV off (root mean square). Half of the valence offsets were within 0.38 eV, but 19 missed by over 1 eV, and the worst by 3.9 eV. Sorted afterwards, those with a face that is said to be made neutral by a partly filled plane, or with a warning of a field, did no better than predicting no change, and those with a gap of over 6 eV were about 1.2 eV off. The work and the dipole are unchecked. About a fifth of the library was added after this comparison: most of its magnets, ordered alloys and semimetals, every crystal of over 24 atoms, and those with Pr, Nd or a noble gas.", "properties": {"valence offset": {"bar": "missed, with a mean error in a change of 0.92 eV, against a bar of 0.35 and 1.76 for predicting no change", "least_change_taken_as_resolved": "0.95 eV"}, "conduction offset": {"bar": "missed, with a mean error in a change of 0.70 eV, against a bar of 0.35 and 1.42 for predicting no change", "least_change_taken_as_resolved": "0.95 eV"}}}, "known_limit": "Our DFT code often warns that a k-mesh, which is shifted off Γ, lacks the crystal's symmetry. For 107 bulk crystals with that warning, the HSE06 gaps were within 0.1 eV of VASP's. Its effect on the slabs is untested.", "warnings": ["Nothing tests how far the two crystals would react in time, or whether this interface could be grown. Other faces, endings or oxygen contents can give very different values."], "caution": "Some of these results are doubtful; see the notes after them.", "substrate": {"formula": "CaSO4", "space_group": "Cmcm", "lattice_lengths_A": [6.945, 6.18, 6.971], "face": "(010)", "cells_in_the_ending": 1, "outer_planes_before_relaxing": "O₂, CaS at 0.9 Å, O₂ at 1.2 Å, O₂ at 1.8 Å", "on_the_relaxed_bare_face": "each element's outermost atom lies at a depth of 0.0 Å for O, 0.8 Å for S and 0.9 Å for Ca", "hse06_gap_eV": 8.22, "r2scan_rvv10_gap_without_spin_orbit_coupling_eV": 6.95, "spin_orbit_coupling_included": false, "bare_ionisation_energy_eV": 8.54, "bare_electron_affinity_eV": 0.32}, "film": {"formula": "PbSe", "space_group": "Fm-3m", "lattice_lengths_A": [6.145, 6.145, 6.145], "face": "(100)", "cells_in_the_ending": 1, "outer_planes_before_relaxing": "PbSe, PbSe at 3.1 Å", "on_the_relaxed_bare_face": "each element's outermost atom lies at a depth of 0.0 Å for Se and 0.1 Å for Pb", "note": "The lattice lengths are the unstrained crystal's, and the bare levels the strained film's.", "hse06_gap_eV": 0.15, "r2scan_rvv10_gap_without_spin_orbit_coupling_eV": 0.57, "spin_orbit_coupling_included": true, "bare_ionisation_energy_eV": 4.57, "bare_electron_affinity_eV": 4.42}, "fit": "5 cells of PbSe(100) on 2 of CaSO₄(010), with [031] along [10-1], in 96.8 Å² and 224 atoms; the film is strained by +1.5% and +1.1% in the plane and −0.1% along its normal", "values": {"valence_offset_eV": 4.01, "conduction_offset_eV": -4.06, "work_of_separation_J_per_m2": 0.25, "shortest_distance_across_A": 2.92, "interface_dipole_eV": 0.04, "alignment": "straddling (type I), with the lower conduction edge in PbSe and the higher valence edge in PbSe"}, "standard_errors": {}, "definitions": {"valence_offset_eV": "The film's valence edge less the substrate's.", "conduction_offset_eV": "The film's conduction edge less the substrate's.", "work_of_separation_J_per_m2": "The energy to part the interface into two relaxed slabs, with the film still strained.", "shortest_distance_across_A": "The shortest distance between an atom of the substrate and one of the film.", "interface_dipole_eV": "How far joining raises the film's levels against the substrate's, from where a common vacuum level puts them."}, "search": ["the learned potential PET-MAD, with D3's dispersion, relaxed 32 placings, and has a work of separation of 0.33 J/m² for this one", "CaSO₄ ends, before relaxing and in one cell of its face, in O₂, CaS at 0.9 Å, O₂ at 1.2 Å, O₂ at 1.8 Å", "PbSe ends, before relaxing and in one cell of its face, in PbSe, PbSe at 3.1 Å"], "other_endings": [], "bonding": "shortest distance across 2.92 Å (Pb–O, the film's atom first); contacts within 1.17 times their covalent radii and 0.7 Å of both atoms' shortest: Se–Ca 1.0 per nm² at 3.21 Å, Pb–Ca 1.0 per nm² at 3.67 Å", "structure": {"cell_A": [[6.945, 6.971, 0.0], [-6.945, 6.971, 0.0], [0.0, 0.0, 56.0]], "symbols": "O O Ca S O O O O S Ca O O O O Ca S O O O O S Ca O O O O Ca S O O O O S Ca O O O O Ca S O O O O S Ca O O O O Ca S O O O O S Ca O O O O Ca S O O O O S Ca O O O O Ca S O O O O S Ca O O O O Ca S O O O O S Ca O O O O Ca S O O O O S Ca O O O O Ca S O O O O S Ca O O O O Ca S O O O O S Ca O O O O Ca S O O O O S Ca O O Pb Se Pb Se Pb Se Pb Se Pb Se Pb Se Pb Se Pb Se Pb Se Pb Se Pb Se Pb Se Pb Se Pb Se Pb Se Pb Se Pb Se Pb Se Pb Se Pb Se Pb Se Pb Se Pb Se Pb Se Pb Se Pb Se Pb Se Pb Se Pb Se Pb Se Pb Se Pb Se Pb Se Pb Se Pb Se Pb Se Pb Se Pb Se Pb Se Pb Se", "substrate_atoms": 144, "positions_from_the_learned_potential_A": [[-4.7, 8.71, 6.82], [-2.25, 8.72, 6.81], [-0.0, 1.74, 7.7], [-3.47, 8.71, 7.61], [0.01, 4.02, 7.9], [-0.0, 6.42, 7.9], [-3.47, 9.91, 8.52], [-3.47, 7.51, 8.52], [0.0, 5.22, 8.75], [3.47, 5.23, 9.01], [1.19, 5.23, 9.66], [-1.19, 12.19, 9.65], [-1.19, 8.71, 9.89], [1.19, 1.74, 9.89], [-3.47, 8.71, 10.7], [0.0, 1.74, 10.77], [3.47, 4.04, 11.1], [3.47, 6.41, 11.1], [0.0, 2.93, 11.65], [0.0, 0.56, 11.65], [3.47, 5.23, 11.99], [-0.0, 5.23, 11.95], [4.66, 5.23, 12.86], [2.28, 5.23, 12.86], [-4.66, 8.71, 12.99], [-2.28, 8.71, 12.99], [-0.0, 1.74, 13.85], [-3.47, 8.71, 13.87], [-0.0, 4.05, 14.19], [0.0, 6.41, 14.19], [-3.47, 9.89, 14.75], [-3.47, 7.53, 14.75], [-0.0, 5.23, 15.08], [3.47, 5.23, 15.09], [1.19, 5.23, 15.95], [-1.19, 12.2, 15.95], [-1.19, 8.71, 16.08], [1.19, 1.74, 16.08], [-3.47, 8.71, 16.94], [-0.0, 1.74, 16.96], [3.47, 4.05, 17.28], [3.47, 6.41, 17.28], [-0.0, 2.92, 17.84], [0.0, 0.56, 17.84], [3.47, 5.23, 18.17], [-0.0, 5.23, 18.18], [4.66, 5.23, 19.04], [2.28, 5.23, 19.04], [-4.66, 8.71, 19.17], [-2.28, 8.71, 19.17], [0.0, 8.72, 20.05], [-3.47, 8.71, 20.03], [-0.01, 11.01, 20.43], [0.01, 13.38, 20.42], [-3.47, 9.9, 20.93], [-3.47, 7.53, 20.93], [0.0, 12.2, 21.31], [3.49, 5.23, 21.26], [1.19, 5.23, 22.13], [-1.19, 12.21, 22.19], [-1.19, 8.74, 22.57], [1.16, 1.74, 22.48], [-3.49, 8.72, 22.98], [0.04, 8.73, 23.4], [3.5, 4.03, 23.42], [3.41, 6.43, 23.55], [0.09, 9.91, 24.28], [0.12, 7.51, 24.22], [3.42, 5.18, 24.36], [-0.02, 12.2, 24.42], [4.62, 5.17, 25.23], [2.19, 5.06, 25.16], [2.24, 8.71, 6.82], [4.7, 8.72, 6.81], [-0.0, 8.71, 7.7], [3.47, 8.71, 7.61], [0.01, 10.99, 7.9], [-0.0, 13.39, 7.9], [3.48, 9.91, 8.52], [3.48, 7.51, 8.52], [0.0, 12.19, 8.75], [-3.48, 5.23, 9.01], [1.19, 12.2, 9.66], [-1.19, 5.22, 9.65], [-1.19, 1.74, 9.89], [1.19, 8.71, 9.89], [3.47, 8.71, 10.7], [0.0, 8.71, 10.77], [-3.47, 4.04, 11.1], [-3.47, 6.41, 11.1], [0.0, 9.9, 11.65], [0.0, 7.53, 11.65], [-3.47, 5.23, 11.99], [-0.0, 12.2, 11.95], [-2.28, 5.23, 12.86], [-4.66, 5.23, 12.86], [2.28, 8.71, 12.99], [4.66, 8.71, 12.99], [0.0, 8.71, 13.85], [3.47, 8.71, 13.87], [-0.0, 11.02, 14.19], [0.0, 13.38, 14.19], [3.47, 9.89, 14.75], [3.47, 7.53, 14.75], [-0.0, 12.2, 15.08], [-3.47, 5.23, 15.09], [1.19, 12.2, 15.95], [-1.19, 5.23, 15.95], [-1.19, 1.74, 16.08], [1.19, 8.71, 16.08], [3.47, 8.71, 16.94], [0.0, 8.71, 16.96], [-3.47, 4.05, 17.28], [-3.47, 6.41, 17.28], [0.0, 9.89, 17.84], [0.0, 7.53, 17.84], [-3.47, 5.23, 18.17], [-0.0, 12.2, 18.18], [-2.28, 5.23, 19.04], [-4.66, 5.23, 19.04], [2.28, 8.71, 19.17], [4.66, 8.71, 19.17], [-0.0, 1.73, 20.05], [3.47, 8.72, 20.04], [-0.0, 4.04, 20.37], [-0.01, 6.42, 20.38], [3.47, 9.9, 20.94], [3.47, 7.54, 20.94], [-0.0, 5.23, 21.25], [-3.49, 5.23, 21.27], [1.19, 12.18, 22.19], [-1.2, 5.22, 22.13], [-1.21, 1.69, 22.43], [1.18, 8.76, 22.43], [3.46, 8.72, 23.0], [-0.04, 1.73, 23.36], [-3.46, 4.04, 23.59], [-3.47, 6.43, 23.45], [-0.1, 2.94, 24.19], [-0.04, 0.54, 24.23], [-3.43, 5.29, 24.4], [0.0, 5.22, 24.24], [-2.19, 5.36, 25.18], [-4.64, 5.35, 25.25], [-0.34, 12.27, 49.16], [5.24, 8.04, 49.19], [5.24, 8.06, 46.31], [-0.31, 12.23, 46.29], [-0.32, 12.24, 43.09], [5.24, 8.06, 43.09], [5.24, 8.06, 40.03], [-0.32, 12.24, 40.03], [-0.32, 12.24, 36.96], [5.24, 8.06, 36.96], [5.24, 8.06, 33.89], [-0.32, 12.24, 33.89], [-0.29, 12.23, 30.66], [5.29, 8.04, 30.7], [5.21, 8.09, 27.8], [-0.2, 12.23, 27.73], [-3.12, 3.9, 49.16], [-4.48, 6.65, 49.19], [-4.48, 6.66, 46.31], [-3.09, 3.86, 46.29], [-3.09, 3.88, 43.09], [-4.48, 6.66, 43.09], [-4.48, 6.66, 40.03], [-3.09, 3.88, 40.03], [-3.09, 3.88, 36.96], [-4.48, 6.66, 36.96], [-4.48, 6.66, 33.89], [-3.09, 3.88, 33.89], [-3.11, 3.86, 30.73], [-4.46, 6.65, 30.74], [-4.52, 6.6, 27.76], [-3.03, 3.82, 27.92], [-1.73, 8.08, 49.16], [-3.09, 10.83, 49.19], [3.85, 3.87, 46.31], [-1.7, 8.05, 46.29], [-1.7, 8.06, 43.09], [3.85, 3.88, 43.09], [3.85, 3.88, 40.03], [-1.7, 8.06, 40.03], [-1.7, 8.06, 36.96], [3.85, 3.88, 36.96], [3.85, 3.88, 33.89], [-1.7, 8.06, 33.89], [-1.72, 8.1, 30.65], [-3.06, 10.86, 30.71], [3.69, 4.02, 27.73], [-1.65, 8.06, 27.8], [2.44, 6.69, 49.16], [1.08, 9.44, 49.19], [1.07, 9.45, 46.31], [2.46, 6.65, 46.29], [2.46, 6.66, 43.09], [1.07, 9.45, 43.09], [1.07, 9.45, 40.03], [2.46, 6.66, 40.03], [2.46, 6.66, 36.96], [1.07, 9.45, 36.96], [1.07, 9.45, 33.89], [2.46, 6.66, 33.89], [2.49, 6.68, 30.71], [1.09, 9.45, 30.69], [0.96, 9.4, 27.74], [2.51, 6.73, 27.88], [1.05, 2.51, 49.16], [-0.31, 5.26, 49.19], [-0.32, 5.27, 46.31], [1.08, 2.47, 46.29], [1.07, 2.48, 43.09], [-0.32, 5.27, 43.09], [-0.32, 5.27, 40.03], [1.07, 2.48, 40.03], [1.07, 2.48, 36.96], [-0.32, 5.27, 36.96], [-0.32, 5.27, 33.89], [1.07, 2.48, 33.89], [1.12, 2.47, 30.63], [-0.29, 5.27, 30.73], [-0.49, 5.28, 27.9], [1.14, 2.47, 27.78]], "relaxed_positions_A": [[-4.7, 8.71, 6.82], [-2.25, 8.72, 6.81], [-0.0, 1.74, 7.7], [-3.47, 8.71, 7.61], [0.01, 4.02, 7.9], [-0.0, 6.42, 7.9], [-3.47, 9.91, 8.52], [-3.47, 7.51, 8.52], [0.0, 5.22, 8.75], [3.47, 5.23, 9.01], [1.19, 5.23, 9.66], [-1.19, 12.19, 9.65], [-1.19, 8.71, 9.89], [1.19, 1.74, 9.89], [-3.47, 8.71, 10.7], [0.0, 1.74, 10.77], [3.47, 4.04, 11.1], [3.47, 6.41, 11.1], [0.0, 2.93, 11.65], [0.0, 0.56, 11.65], [3.47, 5.23, 11.99], [-0.0, 5.23, 11.95], [4.66, 5.23, 12.86], [2.28, 5.23, 12.86], [-4.66, 8.71, 12.99], [-2.28, 8.71, 12.99], [0.0, 1.74, 13.85], [-3.47, 8.71, 13.87], [0.0, 4.05, 14.19], [0.0, 6.41, 14.19], [-3.47, 9.89, 14.75], [-3.47, 7.53, 14.75], [0.0, 5.23, 15.08], [3.47, 5.23, 15.09], [1.19, 5.23, 15.95], [-1.19, 12.2, 15.95], [-1.19, 8.71, 16.08], [1.19, 1.74, 16.08], [-3.47, 8.71, 16.94], [0.0, 1.74, 16.96], [3.47, 4.05, 17.28], [3.47, 6.41, 17.28], [0.0, 2.92, 17.84], [0.0, 0.56, 17.84], [3.47, 5.23, 18.17], [0.0, 5.23, 18.18], [4.66, 5.23, 19.04], [2.28, 5.23, 19.04], [-4.66, 8.71, 19.17], [-2.28, 8.71, 19.17], [0.0, 8.73, 20.09], [-3.47, 8.71, 20.04], [-0.02, 11.02, 20.39], [0.01, 13.38, 20.39], [-3.47, 9.9, 20.93], [-3.47, 7.53, 20.93], [-0.0, 12.2, 21.29], [3.49, 5.23, 21.29], [1.19, 5.22, 22.1], [-1.19, 12.21, 22.16], [-1.19, 8.72, 22.45], [1.17, 1.74, 22.41], [-3.48, 8.71, 23.01], [0.03, 8.73, 23.31], [3.49, 4.03, 23.4], [3.41, 6.42, 23.5], [0.06, 9.92, 24.18], [0.09, 7.51, 24.13], [3.42, 5.19, 24.34], [-0.02, 12.2, 24.49], [4.62, 5.19, 25.2], [2.18, 5.09, 25.12], [2.24, 8.71, 6.82], [4.7, 8.72, 6.81], [-0.0, 8.71, 7.7], [3.47, 8.71, 7.61], [0.01, 10.99, 7.9], [-0.0, 13.39, 7.9], [3.48, 9.91, 8.52], [3.48, 7.51, 8.52], [0.0, 12.19, 8.75], [-3.48, 5.23, 9.01], [1.19, 12.2, 9.66], [-1.19, 5.22, 9.65], [-1.19, 1.74, 9.89], [1.19, 8.71, 9.89], [3.47, 8.71, 10.7], [0.0, 8.71, 10.77], [-3.47, 4.04, 11.1], [-3.47, 6.41, 11.1], [0.0, 9.9, 11.65], [0.0, 7.53, 11.65], [-3.47, 5.23, 11.99], [-0.0, 12.2, 11.95], [-2.28, 5.23, 12.86], [-4.66, 5.23, 12.86], [2.28, 8.71, 12.99], [4.66, 8.71, 12.99], [0.0, 8.71, 13.85], [3.47, 8.71, 13.87], [0.0, 11.02, 14.19], [0.0, 13.38, 14.19], [3.47, 9.89, 14.75], [3.47, 7.53, 14.75], [0.0, 12.2, 15.08], [-3.47, 5.23, 15.09], [1.19, 12.2, 15.95], [-1.19, 5.23, 15.95], [-1.19, 1.74, 16.08], [1.19, 8.71, 16.08], [3.47, 8.71, 16.94], [0.0, 8.71, 16.96], [-3.47, 4.05, 17.28], [-3.47, 6.41, 17.28], [0.0, 9.89, 17.84], [0.0, 7.53, 17.84], [-3.47, 5.23, 18.17], [0.0, 12.2, 18.18], [-2.28, 5.23, 19.04], [-4.66, 5.23, 19.04], [2.28, 8.71, 19.17], [4.66, 8.71, 19.17], [-0.0, 1.73, 20.09], [3.47, 8.72, 20.04], [-0.01, 4.04, 20.35], [-0.0, 6.41, 20.35], [3.48, 9.9, 20.93], [3.47, 7.53, 20.93], [-0.01, 5.23, 21.23], [-3.5, 5.23, 21.3], [1.19, 12.19, 22.16], [-1.2, 5.23, 22.11], [-1.21, 1.69, 22.36], [1.19, 8.76, 22.37], [3.46, 8.72, 23.02], [-0.04, 1.72, 23.3], [-3.46, 4.04, 23.52], [-3.48, 6.43, 23.42], [-0.1, 2.94, 24.11], [-0.04, 0.54, 24.16], [-3.44, 5.27, 24.37], [-0.0, 5.22, 24.26], [-2.2, 5.33, 25.14], [-4.65, 5.31, 25.21], [-0.3, 12.27, 49.15], [5.28, 8.04, 49.19], [5.28, 8.05, 46.3], [-0.28, 12.23, 46.29], [-0.28, 12.24, 43.09], [5.28, 8.06, 43.09], [5.28, 8.06, 40.02], [-0.28, 12.24, 40.02], [-0.28, 12.24, 36.95], [5.28, 8.06, 36.95], [5.28, 8.06, 33.88], [-0.28, 12.24, 33.88], [-0.27, 12.24, 30.73], [5.33, 8.04, 30.73], [5.24, 8.07, 27.84], [-0.18, 12.23, 27.7], [-3.08, 3.9, 49.15], [-4.44, 6.65, 49.19], [-4.45, 6.66, 46.3], [-3.06, 3.86, 46.29], [-3.06, 3.88, 43.09], [-4.45, 6.66, 43.09], [-4.45, 6.66, 40.02], [-3.06, 3.88, 40.02], [-3.06, 3.88, 36.95], [-4.45, 6.66, 36.95], [-4.45, 6.66, 33.88], [-3.06, 3.88, 33.88], [-3.07, 3.86, 30.75], [-4.43, 6.65, 30.75], [-4.48, 6.63, 27.81], [-2.99, 3.81, 27.89], [-1.69, 8.08, 49.15], [-3.06, 10.83, 49.19], [3.89, 3.87, 46.3], [-1.67, 8.05, 46.29], [-1.67, 8.06, 43.09], [3.89, 3.88, 43.09], [3.89, 3.88, 40.02], [-1.67, 8.06, 40.02], [-1.67, 8.06, 36.95], [3.89, 3.88, 36.95], [3.89, 3.88, 33.88], [-1.67, 8.06, 33.88], [-1.7, 8.09, 30.69], [-3.02, 10.86, 30.73], [3.75, 3.99, 27.79], [-1.61, 8.05, 27.76], [2.47, 6.69, 49.15], [1.11, 9.44, 49.19], [1.11, 9.45, 46.3], [2.5, 6.65, 46.29], [2.5, 6.66, 43.09], [1.11, 9.45, 43.09], [1.11, 9.45, 40.02], [2.5, 6.66, 40.02], [2.5, 6.66, 36.95], [1.11, 9.45, 36.95], [1.11, 9.45, 33.88], [2.5, 6.66, 33.88], [2.5, 6.68, 30.73], [1.11, 9.45, 30.71], [1.01, 9.41, 27.8], [2.56, 6.73, 27.86], [1.09, 2.51, 49.15], [-0.28, 5.26, 49.19], [-0.28, 5.27, 46.3], [1.11, 2.47, 46.29], [1.11, 2.48, 43.09], [-0.28, 5.27, 43.09], [-0.28, 5.27, 40.02], [1.11, 2.48, 40.02], [1.11, 2.48, 36.95], [-0.28, 5.27, 36.95], [-0.28, 5.27, 33.88], [1.11, 2.48, 33.88], [1.14, 2.47, 30.67], [-0.26, 5.27, 30.73], [-0.44, 5.27, 27.9], [1.18, 2.46, 27.75]], "largest_force_eV_per_A": 0.125}, "notes_on_the_results": {"warnings": ["Spin–orbit coupling may close or invert PbSe's gap, so its edges may be out by a few tenths of an eV.", "The comparison with measurements had no search of the whole zone, and took every spin–orbit shift from r²SCAN, so it doesn't test how the edges of PbSe are found here."]}, "run_times": ["structure search with the learned potential PET-MAD and D3 (224 atoms): 746 s on 16 vCPUs (AMD EPYC).", "r²SCAN+rVV10 potentials and edges of a bulk crystal in our DFT code, 2 runs (2 to 12 atoms): 4 to 5 s each on 16 vCPUs (AMD EPYC).", "HSE06 band edges of a bulk crystal in our DFT code, 2 runs (2 to 12 atoms): 6 to 8 s each on 16 vCPUs (AMD EPYC).", "r²SCAN+rVV10 relaxation of a slab in our DFT code, 3 runs (80 to 224 atoms): 116 to 1,377 s each on 16 vCPUs (AMD EPYC, Intel Xeon).", "r²SCAN+rVV10 single point of a slab in our DFT code, 3 runs (80 to 224 atoms): 44 to 241 s each on 16 vCPUs (AMD EPYC, Intel Xeon).", "HSE06 band edges of CaSO₄, at listed points and over the zone, in our DFT code (12 atoms): 12 s on 16 vCPUs (AMD EPYC).", "HSE06 band edges of PbSe, at listed points and over the zone, in our DFT code (2 atoms): 9 s on 16 vCPUs (Intel Xeon).", "HSE06 band edges of PbSe over the zone, without and with spin–orbit coupling, each started from r²SCAN, in our DFT code (2 atoms): 41 s on 16 vCPUs (Intel Xeon)."]}